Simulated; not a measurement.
{"material": "I-42d MgSiAs₂(100) on P6₃mc AlN(10-10)", "family": "junctions of semiconductors and insulators", "design": {"substrate": "AlN", "film": "MgSiAs2", "fit": 1}, "method": "One abrupt interface between two stoichiometric slabs in vacuum, at 0 K, with the film strained to the substrate. Indices are on the axes of each space group's standard setting. Each crystal was relaxed beforehand in r²SCAN+rVV10 in VASP. The learned potential PET-MAD ranked its faces and endings, and with D3 chose the arrangement, and but for magnetic metals and some other magnets set the film's thinning and inner displacements and each slab's far face, which DFT holds as they are. r²SCAN+rVV10 in our DFT code (PAW, 480 eV, dipole correction) relaxed up to 6 Å on each side of the interface, and the same atoms of each slab alone, for up to three pairs of endings. The values are those of the pair with the highest work of separation less the cost of its two cuts, which is the potential's less what the bare slabs gain in DFT. Band edges are those of the unstrained bulk crystals in HSE06, plus any spin–orbit shift from r²SCAN in VASP, lined up by the atoms' potentials in each slab's middle, and followed to the interface along any field there.", "check_against_measurements": {"summary": "The valence offsets were compared with published measurements on 103 pairs, whatever face was measured, and the conduction offsets on 40, many of them derived from measured gaps. They were 0.91 and 0.93 eV off (root mean square). Half of the valence offsets were within 0.38 eV, but 19 missed by over 1 eV, and the worst by 3.9 eV. Sorted afterwards, those with a face that is said to be made neutral by a partly filled plane, or with a warning of a field, did no better than predicting no change, and those with a gap of over 6 eV were about 1.2 eV off. The work and the dipole are unchecked. About a fifth of the library was added after this comparison: most of its magnets, ordered alloys and semimetals, every crystal of over 24 atoms, and those with Pr, Nd or a noble gas.", "properties": {"valence offset": {"bar": "missed, with a mean error in a change of 0.92 eV, against a bar of 0.35 and 1.76 for predicting no change", "least_change_taken_as_resolved": "0.95 eV"}, "conduction offset": {"bar": "missed, with a mean error in a change of 0.70 eV, against a bar of 0.35 and 1.42 for predicting no change", "least_change_taken_as_resolved": "0.95 eV"}}}, "warnings": ["Nothing tests how far the two crystals would react in time, or whether this interface could be grown. Other faces, endings or oxygen contents can give very different values."], "caution": "Some of these results are doubtful; see the notes after them.", "substrate": {"formula": "AlN", "space_group": "P6_3mc", "lattice_lengths_A": [3.102, 3.102, 4.972], "face": "(10-10)", "cells_in_the_ending": 1, "outer_planes_before_relaxing": "AlN, AlN at 0.9 Å, AlN at 2.7 Å", "on_the_relaxed_bare_face": "each element's outermost atom lies at a depth of 0.0 Å for N and 0.2 Å for Al", "hse06_gap_eV": 5.64, "r2scan_rvv10_gap_without_spin_orbit_coupling_eV": 4.88, "spin_orbit_coupling_included": false, "bare_ionisation_energy_eV": 6.85, "bare_electron_affinity_eV": 1.21}, "film": {"formula": "MgSiAs2", "space_group": "I-42d", "lattice_lengths_A": [5.901, 5.901, 10.67], "face": "(100)", "cells_in_the_ending": 1, "outer_planes_before_relaxing": "MgSi, As₃ at 1.4 Å, As at 1.7 Å, Mg₂Si₂ at 3.0 Å (the cut goes through a plane of Mg₂Si₂, and leaves it partly filled, with MgSi)", "on_the_relaxed_bare_face": "each element's outermost atom lies at a depth of 0.0 Å for Si, 1.0 Å for Mg and 1.4 Å for As", "note": "The lattice lengths are the unstrained crystal's, and the bare levels the strained film's.", "hse06_gap_eV": 1.76, "r2scan_rvv10_gap_without_spin_orbit_coupling_eV": 1.47, "spin_orbit_coupling_included": true, "bare_ionisation_energy_eV": 4.88, "bare_electron_affinity_eV": 3.12}, "fit": "1 cell of MgSiAs₂(100) on 4 of AlN(10-10), with [010] along [1-21-3], in 61.7 Å² and 176 atoms; the film is strained by +2.4% and −4.3% in the plane and +0.9% along its normal", "values": {"valence_offset_eV": 2.67, "conduction_offset_eV": -1.22, "work_of_separation_J_per_m2": 1.87, "shortest_distance_across_A": 1.86, "interface_dipole_eV": 0.69, "alignment": "straddling (type I), with the lower conduction edge in MgSiAs₂ and the higher valence edge in MgSiAs₂"}, "standard_errors": {}, "definitions": {"valence_offset_eV": "The film's valence edge less the substrate's.", "conduction_offset_eV": "The film's conduction edge less the substrate's.", "work_of_separation_J_per_m2": "The energy to part the interface into two relaxed slabs, with the film still strained.", "shortest_distance_across_A": "The shortest distance between an atom of the substrate and one of the film.", "interface_dipole_eV": "How far joining raises the film's levels against the substrate's, from where a common vacuum level puts them."}, "search": ["the learned potential PET-MAD, with D3's dispersion, relaxed 32 placings of 2 pairs of endings, and has a work of separation of 1.98 J/m² for this one", "AlN ends, before relaxing and in one cell of its face, in AlN, AlN at 0.9 Å, AlN at 2.7 Å", "MgSiAs₂ ends, before relaxing and in one cell of its face, in MgSi, As₃ at 1.4 Å, As at 1.7 Å, Mg₂Si₂ at 3.0 Å (the cut goes through a plane of Mg₂Si₂, and leaves it partly filled, with MgSi)"], "other_endings": ["in the same DFT with MgSiAs₂ ending in As₂, Mg₂Si₂ at 1.5 Å, As₃ at 2.9 Å (the cut goes through a plane of As₄, and leaves it partly filled, with As₂), which ranks 0.14 J/m² behind: valence offset +2.60 eV, conduction offset −1.29 eV, dipole +1.25 eV and work of separation 1.67 J/m², with a bare ionisation energy of 5.50 eV for MgSiAs₂ and As–N nearest across (its joined cell's furthest atom, of Mg, moved 2.48 Å; less sure, for a rearranged joined cell)"], "bonding": "shortest distance across 1.86 Å (Si–N, the film's atom first); contacts within 1.17 times their covalent radii and 0.7 Å of both atoms' shortest: Si–N 3.2 per nm² at 1.86–1.87 Å, Mg–N 3.2 per nm² at 2.15–2.41 Å, As–Al 4.9 per nm² at 2.40–2.66 Å, Si–Al 1.6 per nm² at 2.45 Å, Mg–Al 1.6 per nm² at 2.67 Å", "structure": {"cell_A": [[3.102, 4.972, 0.0], [-9.305, 4.972, 0.0], [0.0, 0.0, 56.0]], "symbols": "Al N Al N Al N Al N Al N Al N Al N Al N Al N Al N Al N Al N Al N Al N Al N Al N Al N Al N Al N Al N Al N Al N Al N Al N Al N Al N Al N Al N Al N Al N Al N Al N Al N Al N Al N Al N Al N Al N Al N Al N Al N Al N Al N Al N Al N Al N Al N Al N Al N Al N Al N Al N Al N Al N Al N Al N Mg Si As As As As Mg Mg Si Si As As As As Mg Mg Si Si As As As As Mg Mg Si Si As As As As Mg Mg Si Si As As As As Mg Mg Si Si As As As As Mg Mg Si Si As As As As Mg Mg Si Si As As As As Mg Si", "substrate_atoms": 112, "positions_from_the_learned_potential_A": [[-6.21, 4.84, 7.72], [-3.1, 8.06, 7.52], [-4.65, 7.48, 8.29], [-4.65, 5.58, 8.35], [-7.76, 4.95, 10.19], [-4.65, 8.04, 10.16], [-6.2, 7.46, 11.04], [-6.2, 5.56, 11.04], [-6.2, 4.96, 12.84], [-3.1, 8.04, 12.84], [-4.65, 7.45, 13.73], [-4.65, 5.55, 13.73], [-7.75, 4.96, 15.53], [-4.65, 8.04, 15.53], [-6.2, 7.45, 16.42], [-6.2, 5.55, 16.42], [-6.2, 4.96, 18.21], [-3.1, 8.04, 18.21], [-4.65, 7.45, 19.11], [-4.65, 5.55, 19.11], [-7.74, 4.95, 20.86], [-4.65, 8.03, 20.9], [-6.2, 7.39, 21.71], [-6.23, 5.51, 21.85], [-6.2, 4.96, 23.71], [-3.14, 8.06, 23.64], [-4.7, 7.41, 24.43], [-4.61, 5.57, 24.49], [-3.1, 4.84, 7.72], [-3.1, 3.09, 7.52], [-4.65, 2.5, 8.29], [-1.55, 5.58, 8.35], [-4.65, 4.95, 10.19], [-4.65, 3.06, 10.16], [-3.1, 7.46, 11.04], [-3.1, 5.56, 11.04], [-3.1, 4.96, 12.84], [-3.1, 3.07, 12.84], [-1.55, 7.45, 13.73], [-1.55, 5.55, 13.73], [-4.65, 4.96, 15.53], [-4.65, 3.07, 15.53], [-3.1, 7.45, 16.42], [-3.1, 5.55, 16.42], [-3.1, 4.96, 18.21], [-3.1, 3.07, 18.21], [-1.55, 7.45, 19.11], [-1.55, 5.55, 19.11], [-4.66, 4.95, 20.89], [-4.65, 3.05, 20.93], [-3.11, 7.45, 21.81], [-3.12, 5.55, 21.76], [-3.12, 4.93, 23.5], [-3.09, 2.99, 23.66], [-1.59, 7.36, 24.5], [-1.65, 5.49, 24.48], [-6.21, 9.81, 7.72], [-6.2, 8.06, 7.52], [1.55, 2.5, 8.29], [-7.76, 5.58, 8.35], [1.55, 4.95, 10.19], [1.55, 3.06, 10.16], [-0.0, 2.49, 11.04], [-0.0, 0.59, 11.04], [-6.2, 9.94, 12.84], [-6.2, 8.04, 12.84], [-7.75, 7.45, 13.73], [-7.75, 5.55, 13.73], [1.55, 4.96, 15.53], [1.55, 3.07, 15.53], [0.0, 2.48, 16.42], [0.0, 0.58, 16.42], [-6.2, 9.94, 18.21], [-6.2, 8.04, 18.21], [-7.75, 7.45, 19.11], [-7.75, 5.55, 19.11], [1.54, 4.97, 20.87], [1.56, 3.08, 20.89], [0.01, 2.53, 21.78], [0.01, 0.63, 21.7], [-6.19, 9.9, 23.36], [-6.2, 8.03, 23.47], [-7.68, 7.47, 24.42], [-7.92, 5.61, 24.54], [-0.0, 4.84, 7.72], [-0.0, 3.09, 7.52], [-1.55, 2.5, 8.29], [1.55, 5.58, 8.35], [-1.55, 4.95, 10.19], [-1.55, 3.06, 10.16], [-3.1, 2.49, 11.04], [-0.0, 5.56, 11.04], [-0.0, 4.96, 12.84], [-0.0, 3.07, 12.84], [-1.55, 2.48, 13.73], [1.55, 5.55, 13.73], [-1.55, 4.96, 15.53], [-1.55, 3.07, 15.53], [-3.1, 2.48, 16.42], [0.0, 5.55, 16.42], [-0.0, 4.96, 18.21], [-0.0, 3.07, 18.21], [-1.55, 2.48, 19.11], [1.55, 5.55, 19.11], [-1.54, 4.97, 20.9], [-1.55, 3.07, 20.92], [-3.09, 2.45, 21.81], [0.02, 5.53, 21.86], [-0.01, 5.01, 23.72], [0.06, 3.12, 23.64], [-1.48, 2.5, 24.5], [1.75, 5.54, 24.52], [-0.64, 4.88, 48.48], [-4.87, 5.93, 47.49], [-6.88, 5.82, 48.3], [-2.82, 6.88, 47.93], [1.85, 4.95, 48.15], [-2.56, 3.41, 47.65], [-6.68, 3.98, 46.48], [-7.39, 7.85, 46.57], [-1.8, 1.49, 46.5], [-2.41, 5.28, 46.22], [-0.54, 5.99, 45.05], [-0.07, 2.07, 44.99], [-4.48, 4.96, 45.06], [-5.46, 8.43, 44.76], [-0.37, 4.11, 43.41], [-4.25, 2.85, 43.41], [-5.04, 6.57, 43.44], [-8.9, 5.36, 43.44], [-6.97, 5.96, 42.21], [-3.22, 7.04, 42.0], [1.69, 4.88, 41.99], [-2.31, 3.48, 41.77], [-6.58, 4.11, 40.44], [-7.36, 7.82, 40.44], [-1.94, 1.6, 40.46], [-2.7, 5.36, 40.46], [-0.76, 5.96, 39.23], [-0.12, 2.07, 39.02], [-4.51, 4.88, 39.02], [-5.41, 8.45, 38.8], [-0.37, 4.11, 37.46], [-4.25, 2.85, 37.46], [-5.04, 6.57, 37.49], [-8.9, 5.36, 37.49], [-6.97, 5.96, 36.26], [-3.22, 7.04, 36.04], [1.69, 4.88, 36.04], [-2.31, 3.48, 35.82], [-6.58, 4.11, 34.48], [-7.36, 7.82, 34.48], [-1.94, 1.6, 34.51], [-2.7, 5.36, 34.51], [-0.76, 5.96, 33.28], [-0.12, 2.07, 33.07], [-4.51, 4.88, 33.06], [-5.41, 8.45, 32.84], [-0.37, 4.11, 31.51], [-4.25, 2.85, 31.51], [-5.04, 6.57, 31.53], [-8.9, 5.36, 31.53], [-6.98, 5.93, 30.19], [-3.26, 7.12, 30.15], [1.74, 4.9, 30.06], [-2.32, 3.58, 30.0], [-6.81, 3.88, 28.32], [1.77, 2.85, 28.48], [-1.91, 1.75, 28.71], [-2.7, 5.43, 28.65], [-0.68, 5.99, 27.54], [-0.42, 2.41, 26.96], [-4.76, 3.1, 26.82], [-5.79, 8.22, 26.6], [-3.25, 5.24, 26.1], [0.0, 0.42, 25.76]], "relaxed_positions_A": [[-6.21, 4.84, 7.72], [-3.1, 8.06, 7.52], [-4.65, 7.48, 8.29], [-4.65, 5.58, 8.35], [-7.76, 4.95, 10.19], [-4.65, 8.04, 10.16], [-6.2, 7.46, 11.04], [-6.2, 5.56, 11.04], [-6.2, 4.96, 12.84], [-3.1, 8.04, 12.84], [-4.65, 7.45, 13.73], [-4.65, 5.55, 13.73], [-7.75, 4.96, 15.53], [-4.65, 8.04, 15.53], [-6.2, 7.45, 16.42], [-6.2, 5.55, 16.42], [-6.2, 4.96, 18.21], [-3.1, 8.04, 18.21], [-4.65, 7.45, 19.11], [-4.65, 5.55, 19.11], [-7.74, 4.95, 20.88], [-4.65, 8.03, 20.89], [-6.21, 7.4, 21.74], [-6.23, 5.52, 21.85], [-6.2, 4.97, 23.74], [-3.14, 8.07, 23.63], [-4.7, 7.43, 24.46], [-4.61, 5.59, 24.48], [-3.1, 4.84, 7.72], [-3.1, 3.09, 7.52], [-4.65, 2.5, 8.29], [-1.55, 5.58, 8.35], [-4.65, 4.95, 10.19], [-4.65, 3.06, 10.16], [-3.1, 7.46, 11.04], [-3.1, 5.56, 11.04], [-3.1, 4.96, 12.84], [-3.1, 3.07, 12.84], [-1.55, 7.45, 13.73], [-1.55, 5.55, 13.73], [-4.65, 4.96, 15.53], [-4.65, 3.07, 15.53], [-3.1, 7.45, 16.42], [-3.1, 5.55, 16.42], [-3.1, 4.96, 18.21], [-3.1, 3.07, 18.21], [-1.55, 7.45, 19.11], [-1.55, 5.55, 19.11], [-4.67, 4.95, 20.91], [-4.65, 3.05, 20.92], [-3.11, 7.45, 21.82], [-3.12, 5.55, 21.76], [-3.12, 4.93, 23.53], [-3.09, 3.0, 23.65], [-1.6, 7.36, 24.52], [-1.64, 5.5, 24.46], [-6.21, 9.81, 7.72], [-6.2, 8.06, 7.52], [1.55, 2.5, 8.29], [-7.76, 5.58, 8.35], [1.55, 4.95, 10.19], [1.55, 3.06, 10.16], [-0.0, 2.49, 11.04], [-0.0, 0.59, 11.04], [-6.2, 9.94, 12.84], [-6.2, 8.04, 12.84], [-7.75, 7.45, 13.73], [-7.75, 5.55, 13.73], [1.55, 4.96, 15.53], [1.55, 3.07, 15.53], [0.0, 2.48, 16.42], [0.0, 0.58, 16.42], [-6.2, 9.94, 18.21], [-6.2, 8.04, 18.21], [-7.75, 7.45, 19.11], [-7.75, 5.55, 19.11], [1.54, 4.98, 20.88], [1.56, 3.08, 20.88], [0.01, 2.54, 21.8], [0.01, 0.63, 21.7], [-6.19, 9.91, 23.37], [-6.21, 8.04, 23.48], [-7.69, 7.49, 24.47], [-7.92, 5.62, 24.54], [-0.0, 4.84, 7.72], [-0.0, 3.09, 7.52], [-1.55, 2.5, 8.29], [1.55, 5.58, 8.35], [-1.55, 4.95, 10.19], [-1.55, 3.06, 10.16], [-3.1, 2.49, 11.04], [-0.0, 5.56, 11.04], [0.0, 4.96, 12.84], [0.0, 3.07, 12.84], [-1.55, 2.48, 13.73], [1.55, 5.55, 13.73], [-1.55, 4.96, 15.53], [-1.55, 3.07, 15.53], [-3.1, 2.48, 16.42], [0.0, 5.55, 16.42], [0.0, 4.96, 18.21], [0.0, 3.07, 18.21], [-1.55, 2.48, 19.11], [1.55, 5.55, 19.11], [-1.54, 4.98, 20.92], [-1.55, 3.07, 20.92], [-3.09, 2.45, 21.83], [0.02, 5.53, 21.85], [-0.01, 5.01, 23.73], [0.05, 3.12, 23.63], [-1.49, 2.52, 24.54], [1.74, 5.55, 24.52], [-0.62, 4.89, 48.51], [-4.84, 5.94, 47.53], [-6.86, 5.83, 48.33], [-2.8, 6.89, 47.96], [1.88, 4.96, 48.18], [-2.53, 3.42, 47.68], [-6.66, 3.98, 46.52], [-7.36, 7.85, 46.61], [-1.78, 1.5, 46.54], [-2.38, 5.28, 46.26], [-0.52, 6.0, 45.08], [-0.04, 2.08, 45.02], [-4.45, 4.97, 45.1], [-5.44, 8.44, 44.8], [-0.35, 4.12, 43.45], [-4.23, 2.85, 43.45], [-5.01, 6.58, 43.47], [-8.88, 5.37, 43.47], [-6.94, 5.97, 42.24], [-3.2, 7.05, 42.03], [1.72, 4.89, 42.03], [-2.29, 3.49, 41.81], [-6.55, 4.12, 40.47], [-7.33, 7.83, 40.47], [-1.91, 1.61, 40.5], [-2.67, 5.37, 40.5], [-0.74, 5.97, 39.27], [-0.1, 2.08, 39.05], [-4.49, 4.89, 39.05], [-5.39, 8.46, 38.83], [-0.35, 4.12, 37.49], [-4.23, 2.85, 37.49], [-5.01, 6.58, 37.52], [-8.88, 5.37, 37.52], [-6.94, 5.97, 36.29], [-3.2, 7.05, 36.08], [1.72, 4.89, 36.07], [-2.29, 3.49, 35.85], [-6.55, 4.12, 34.52], [-7.33, 7.83, 34.52], [-1.91, 1.61, 34.54], [-2.67, 5.37, 34.54], [-0.74, 5.97, 33.31], [-0.1, 2.08, 33.1], [-4.49, 4.89, 33.1], [-5.39, 8.46, 32.88], [-0.35, 4.12, 31.54], [-4.23, 2.85, 31.54], [-5.01, 6.58, 31.57], [-8.88, 5.37, 31.57], [-6.96, 5.93, 30.23], [-3.24, 7.14, 30.21], [1.76, 4.93, 30.08], [-2.3, 3.61, 30.04], [-6.8, 3.88, 28.39], [1.79, 2.87, 28.53], [-1.93, 1.77, 28.74], [-2.72, 5.45, 28.67], [-0.68, 5.96, 27.56], [-0.39, 2.42, 26.96], [-4.78, 3.08, 26.82], [-5.8, 8.23, 26.61], [-3.32, 5.28, 26.17], [-0.0, 0.42, 25.78]], "largest_force_eV_per_A": 0.039}, "notes_on_the_results": {"known_limit": "Our DFT code often warns that a k-mesh, which is shifted off Γ, lacks the crystal's symmetry. For 107 bulk crystals with that warning, the HSE06 gaps were within 0.1 eV of VASP's. Its effect on the slabs is untested. ", "warnings": ["MgSiAs₂'s bare levels, and so the dipole, are those of its partly filled plane, and may be far from a real surface's. So may the line-up, where the crystals hardly bond.", "The joined cell has rearranged, moving an atom of Mg in MgSiAs₂ by 3.4 Å, and another search could end elsewhere.", "Alone, the slab of MgSiAs₂ has rearranged, moving an atom of Si by 1.4 Å. Its bare levels are that slab's, and the work is measured against it."]}, "run_times": ["structure search with the learned potential PET-MAD and D3 (176 atoms): 309 s on 16 vCPUs (Intel Xeon).", "r²SCAN+rVV10 potentials and edges of a bulk crystal in our DFT code, 2 runs (4 to 8 atoms): 4 to 14 s each on 16 vCPUs (AMD EPYC, Intel Xeon).", "HSE06 band edges of a bulk crystal in our DFT code, 2 runs (4 to 8 atoms): 8 to 16 s each on 16 vCPUs (AMD EPYC, Intel Xeon).", "r²SCAN+rVV10 relaxation of a slab in our DFT code, 5 runs (64 to 176 atoms): 84 to 638 s each on 16 vCPUs (AMD EPYC, Intel Xeon).", "r²SCAN+rVV10 single point of a slab in our DFT code, 5 runs (64 to 176 atoms): 25 to 750 s each on 16 vCPUs (AMD EPYC, Intel Xeon)."]}